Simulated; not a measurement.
{"material": "P3₂21 SiO₂(10-10) on F-43m ZnS(110)", "family": "junctions of semiconductors and insulators", "design": {"substrate": "ZnS", "film": "SiO2", "fit": 1}, "method": "One abrupt interface between two stoichiometric slabs in vacuum, at 0 K, with the film strained to the substrate. Indices are on the axes of each space group's standard setting. Each crystal was relaxed beforehand in r²SCAN+rVV10 in VASP. The learned potential PET-MAD ranked its faces and endings, and with D3 chose the arrangement, and but for magnetic metals and some other magnets set the film's thinning and inner displacements and each slab's far face, which DFT holds as they are. r²SCAN+rVV10 in our DFT code (PAW, 480 eV, dipole correction) relaxed up to 6 Å on each side of the interface, and the same atoms of each slab alone, for up to three pairs of endings. The values are those of the pair whose joined cell has the lowest energy in that DFT, once their unlike far faces are allowed for. The joined cells have the same atoms, and what one far face costs more than another is taken from single points of the same method, on slabs as wide as one repeat of the ending, which have those far faces, as the potential relaxed them, under the same top. Band edges are those of the unstrained bulk crystals in HSE06, plus any spin–orbit shift, lined up by the atoms' potentials in each slab's middle, and followed to the interface along any field there. The spin–orbit shifts of ZnS are from r²SCAN in VASP.", "check_against_measurements": {"summary": "The valence offsets were compared with published measurements on 103 pairs, whatever face was measured, and the conduction offsets on 40, many of them derived from measured gaps. They were 0.91 and 0.93 eV off (root mean square). Half of the valence offsets were within 0.38 eV, but 19 missed by over 1 eV, and the worst by 3.9 eV. Sorted afterwards, those with a face that is said to be made neutral by a partly filled plane, or with a warning of a field, did no better than predicting no change, and those with a gap of over 6 eV were about 1.2 eV off. The work and the dipole are unchecked. About a fifth of the library was added after this comparison: most of its magnets, ordered alloys and semimetals, every crystal of over 24 atoms, and those with Pr, Nd or a noble gas.", "properties": {"valence offset": {"bar": "missed, with a mean error in a change of 0.92 eV, against a bar of 0.35 and 1.76 for predicting no change", "least_change_taken_as_resolved": "0.95 eV"}, "conduction offset": {"bar": "missed, with a mean error in a change of 0.70 eV, against a bar of 0.35 and 1.42 for predicting no change", "least_change_taken_as_resolved": "0.95 eV"}}}, "known_limit": "Our DFT code often warns that a k-mesh, which is shifted off Γ, lacks the crystal's symmetry. For 107 bulk crystals with that warning, the HSE06 gaps were within 0.1 eV of VASP's. Its effect on the slabs is untested.", "warnings": ["Nothing tests how far the two crystals would react in time, or whether this interface could be grown. Other faces, endings or oxygen contents can give very different values."], "caution": "Some of these results are doubtful; see the notes after them.", "substrate": {"formula": "ZnS", "space_group": "F-43m", "lattice_lengths_A": [5.37, 5.37, 5.37], "face": "(110)", "cells_in_the_ending": 1, "outer_planes_before_relaxing": "ZnS, ZnS at 1.9 Å", "on_the_relaxed_bare_face": "each element's outermost atom lies at a depth of 0.0 Å for S and 0.6 Å for Zn", "hse06_gap_eV": 3.4, "r2scan_rvv10_gap_without_spin_orbit_coupling_eV": 2.7, "spin_orbit_coupling_included": true, "bare_ionisation_energy_eV": 6.79, "bare_electron_affinity_eV": 3.39}, "film": {"formula": "SiO2", "space_group": "P3_221", "lattice_lengths_A": [4.874, 4.874, 5.383], "face": "(10-10)", "cells_in_the_ending": 1, "outer_planes_before_relaxing": "O, Si at 0.6 Å, O at 1.1 Å, O at 1.7 Å", "on_the_relaxed_bare_face": "each element's outermost atom lies at a depth of 0.0 Å for O and 1.1 Å for Si", "note": "The lattice lengths are the unstrained crystal's, and the bare levels the strained film's.", "hse06_gap_eV": 7.86, "r2scan_rvv10_gap_without_spin_orbit_coupling_eV": 6.59, "spin_orbit_coupling_included": false, "bare_ionisation_energy_eV": null, "bare_electron_affinity_eV": null}, "fit": "3 cells of SiO₂(10-10) on 4 of ZnS(110), in 81.6 Å² and 215 atoms; the film is strained by +3.9% and −0.2% in the plane and −0.6% along its normal", "values": {"valence_offset_eV": -2.47, "conduction_offset_eV": 1.99, "work_of_separation_J_per_m2": null, "shortest_distance_across_A": 1.88, "interface_dipole_eV": null, "alignment": "straddling (type I), with the lower conduction edge in ZnS and the higher valence edge in ZnS"}, "standard_errors": {}, "definitions": {"valence_offset_eV": "The film's valence edge less the substrate's.", "conduction_offset_eV": "The film's conduction edge less the substrate's.", "work_of_separation_J_per_m2": "The energy to part the interface into two relaxed slabs, with the film still strained.", "shortest_distance_across_A": "The shortest distance between an atom of the substrate and one of the film.", "interface_dipole_eV": "How far joining raises the film's levels against the substrate's, from where a common vacuum level puts them."}, "search": ["ZnS ends, before relaxing and in one cell of its face, in ZnS, ZnS at 1.9 Å", "SiO₂ ends, before relaxing and in one cell of its face, in O, Si at 0.6 Å, O at 1.1 Å, O at 1.7 Å", "SiO₂ is chiral, and the search may have laid it in either hand"], "other_endings": null, "bonding": "shortest distance across 1.88 Å (O–Zn, the film's atom first); contacts within 1.17 times their covalent radii and 0.7 Å of both atoms' shortest: O–Zn 3.7 per nm² at 1.88–1.90 Å, Si–S 3.7 per nm² at 2.22–2.27 Å", "structure": {"cell_A": [[0.0, 5.37, 0.0], [-15.19, 0.0, 0.0], [0.0, 0.0, 53.76]], "symbols": "Zn S Zn S Zn S Zn S Zn S Zn S Zn S Zn S Zn S Zn S Zn S Zn S Zn S Zn S Zn S Zn S Zn S Zn S Zn S Zn S Zn S Zn S Zn S Zn S Zn S Zn S Zn S Zn S Zn S Zn S Zn S Zn S Zn S Zn S Zn S Zn S Zn S Zn S Zn S Zn S O O Si Si O O O Si O O O Si Si O O O Si O O O Si Si O O O Si O O O Si Si O O O Si O O O Si Si O O O Si O O O Si Si O O O Si O O O Si Si O O O Si O O O Si Si O O O Si O O O Si Si O O O Si O O O Si Si O O O Si O O O Si Si O O O Si O O O Si Si O O O Si O O O Si Si O O O Si O O O Si Si O O O Si O O O Si Si O O O Si O", "substrate_atoms": 80, "positions_from_the_learned_potential_A": [[-9.5, 3.07, 8.01], [-7.6, 4.12, 7.44], [-11.39, 5.37, 9.38], [-9.49, 1.34, 9.49], [-9.49, 2.7, 11.39], [-11.39, 4.05, 11.34], [-7.6, 5.37, 13.26], [-9.49, 1.34, 13.26], [-9.49, 2.69, 15.16], [-7.6, 4.03, 15.16], [-11.39, 0.0, 17.06], [-9.49, 1.34, 17.06], [-9.49, 2.69, 18.96], [-11.39, 4.03, 18.96], [-11.44, 0.01, 20.84], [-9.51, 1.32, 20.8], [-9.59, 2.58, 22.76], [-11.43, 3.96, 22.63], [-11.26, 5.13, 24.61], [-9.57, 1.31, 24.63], [-5.7, 3.07, 8.01], [-3.8, 4.12, 7.44], [-7.59, 5.37, 9.38], [-5.7, 1.34, 9.49], [-5.7, 2.7, 11.39], [-7.59, 4.05, 11.34], [-3.8, 5.37, 13.26], [-5.7, 1.34, 13.26], [-5.7, 2.69, 15.16], [-3.8, 4.03, 15.16], [-7.6, 0.0, 17.06], [-5.7, 1.34, 17.06], [-5.7, 2.69, 18.96], [-7.6, 4.03, 18.96], [-7.62, 0.02, 20.81], [-5.68, 1.33, 20.84], [-5.64, 2.81, 22.62], [-7.64, 3.96, 22.64], [-7.76, 0.25, 24.12], [-5.91, 1.52, 24.53], [-1.9, 3.07, 8.01], [-0.0, 4.12, 7.44], [-3.8, 5.37, 9.38], [-1.9, 1.34, 9.49], [-1.9, 2.7, 11.39], [-3.8, 4.05, 11.34], [-0.0, 5.37, 13.26], [-1.9, 1.34, 13.26], [-1.9, 2.69, 15.16], [-0.0, 4.03, 15.16], [-3.8, 0.0, 17.06], [-1.9, 1.34, 17.06], [-1.9, 2.69, 18.96], [-3.8, 4.03, 18.96], [-3.75, 0.03, 20.86], [-1.87, 1.38, 20.9], [-1.88, 2.72, 22.83], [-3.77, 4.12, 22.81], [-4.14, 5.31, 24.83], [-2.06, 1.34, 24.75], [-13.29, 3.07, 8.01], [-11.39, 4.12, 7.44], [-15.19, 5.37, 9.38], [-13.29, 1.34, 9.49], [-13.29, 2.7, 11.39], [-15.19, 4.05, 11.34], [-11.39, 5.37, 13.26], [-13.29, 1.34, 13.26], [-13.29, 2.69, 15.16], [-11.39, 4.03, 15.16], [0.0, 0.0, 17.06], [-13.29, 1.34, 17.06], [-13.29, 2.69, 18.96], [0.0, 4.03, 18.96], [-15.18, 5.34, 20.9], [-13.32, 1.36, 20.91], [-13.29, 2.62, 22.91], [-15.16, 4.04, 22.83], [-0.06, 5.3, 24.87], [-13.15, 1.26, 24.88], [-4.77, 1.96, 46.32], [-6.48, 5.13, 45.97], [-7.64, 4.38, 45.24], [-5.18, 0.76, 45.48], [-9.09, 4.94, 45.2], [-7.38, 3.11, 44.35], [-5.69, 1.09, 43.92], [-6.42, 2.35, 43.26], [-5.42, 3.48, 42.69], [-7.38, 1.78, 42.09], [-8.54, 4.84, 41.56], [-4.93, 4.16, 41.31], [-7.46, 0.56, 41.02], [-6.0, 5.27, 40.79], [-4.82, 2.98, 40.23], [-8.0, 1.18, 39.63], [-3.88, 2.37, 39.07], [-7.99, 3.55, 38.5], [-4.82, 1.76, 37.91], [-6.0, 4.83, 37.35], [-7.46, 4.17, 37.12], [-4.93, 0.56, 36.83], [-8.53, 5.27, 36.6], [-7.35, 2.98, 36.03], [-5.47, 1.18, 35.44], [-6.41, 2.37, 34.87], [-5.46, 3.55, 34.31], [-7.35, 1.76, 33.71], [-8.53, 4.83, 33.15], [-4.93, 4.17, 32.92], [-7.46, 0.56, 32.63], [-6.0, 5.27, 32.4], [-4.82, 2.98, 31.84], [-8.0, 1.22, 31.25], [-3.94, 2.28, 30.7], [-8.21, 3.34, 29.65], [-5.01, 1.53, 29.78], [-6.35, 4.98, 28.66], [-7.72, 4.17, 28.34], [-5.1, 0.61, 28.47], [-8.88, 5.21, 27.9], [-7.34, 3.21, 27.05], [-5.25, 1.65, 27.25], [-5.91, 2.81, 26.35], [-5.06, 4.06, 25.94], [-9.83, 1.96, 46.32], [-11.55, 5.13, 45.97], [-12.71, 4.38, 45.24], [-10.25, 0.76, 45.48], [-14.15, 4.94, 45.2], [-12.45, 3.11, 44.35], [-10.75, 1.09, 43.92], [-11.48, 2.35, 43.26], [-10.48, 3.48, 42.69], [-12.44, 1.78, 42.09], [-13.6, 4.84, 41.56], [-9.99, 4.16, 41.31], [-12.52, 0.56, 41.02], [-11.06, 5.27, 40.79], [-9.88, 2.98, 40.23], [-13.06, 1.18, 39.63], [-8.94, 2.37, 39.07], [-13.05, 3.55, 38.5], [-9.89, 1.76, 37.91], [-11.06, 4.83, 37.35], [-12.52, 4.17, 37.12], [-9.99, 0.56, 36.83], [-13.6, 5.27, 36.6], [-12.42, 2.98, 36.03], [-10.53, 1.18, 35.44], [-11.47, 2.37, 34.87], [-10.52, 3.55, 34.31], [-12.42, 1.76, 33.71], [-13.59, 4.83, 33.15], [-9.99, 4.17, 32.92], [-12.52, 0.56, 32.63], [-11.06, 5.27, 32.4], [-9.88, 2.98, 31.84], [-13.07, 1.16, 31.24], [-9.04, 2.29, 30.6], [-13.17, 3.52, 30.11], [-10.06, 1.49, 29.62], [-11.29, 4.66, 28.78], [-12.8, 4.1, 28.67], [-10.3, 0.5, 28.36], [-13.79, 5.28, 28.22], [-13.0, 2.87, 27.63], [-11.0, 1.31, 27.15], [-11.98, 2.41, 26.45], [-11.31, 3.66, 25.79], [-14.89, 1.96, 46.32], [-1.42, 5.13, 45.97], [-2.58, 4.38, 45.24], [-0.12, 0.76, 45.48], [-4.03, 4.94, 45.2], [-2.32, 3.11, 44.35], [-0.63, 1.09, 43.92], [-1.35, 2.35, 43.26], [-0.36, 3.48, 42.69], [-2.31, 1.78, 42.09], [-3.47, 4.84, 41.56], [-15.05, 4.16, 41.31], [-2.4, 0.56, 41.02], [-0.94, 5.27, 40.79], [-14.95, 2.98, 40.23], [-2.93, 1.18, 39.63], [-14.01, 2.37, 39.07], [-2.93, 3.55, 38.5], [-14.95, 1.76, 37.91], [-0.94, 4.83, 37.35], [-2.4, 4.17, 37.12], [-15.06, 0.56, 36.83], [-3.47, 5.27, 36.6], [-2.29, 2.98, 36.03], [-0.4, 1.18, 35.44], [-1.35, 2.37, 34.87], [-0.4, 3.55, 34.31], [-2.29, 1.76, 33.71], [-3.47, 4.83, 33.15], [-15.05, 4.17, 32.92], [-2.4, 0.56, 32.63], [-0.94, 5.27, 32.4], [-14.95, 2.98, 31.84], [-2.9, 1.17, 31.24], [-14.06, 2.31, 30.69], [-3.06, 3.4, 29.95], [-15.1, 1.69, 29.63], [-1.16, 4.86, 28.87], [-2.58, 4.14, 28.61], [-0.04, 0.59, 28.47], [-3.7, 5.23, 28.21], [-2.45, 3.04, 27.43], [-0.45, 1.33, 27.1], [-1.27, 2.57, 26.43], [-0.39, 3.75, 25.91]], "relaxed_positions_A": [[-9.5, 3.07, 8.01], [-7.6, 4.12, 7.44], [-11.39, 5.37, 9.38], [-9.49, 1.34, 9.49], [-9.49, 2.7, 11.39], [-11.39, 4.05, 11.34], [-7.6, 5.37, 13.26], [-9.49, 1.34, 13.26], [-9.49, 2.69, 15.16], [-7.6, 4.03, 15.16], [-11.39, 0.0, 17.06], [-9.49, 1.34, 17.06], [-9.49, 2.69, 18.96], [-11.39, 4.03, 18.96], [-11.44, 0.01, 20.84], [-9.51, 1.32, 20.81], [-9.59, 2.58, 22.76], [-11.42, 3.96, 22.64], [-11.24, 5.13, 24.63], [-9.55, 1.32, 24.65], [-5.7, 3.07, 8.01], [-3.8, 4.12, 7.44], [-7.59, 5.37, 9.38], [-5.7, 1.34, 9.49], [-5.7, 2.7, 11.39], [-7.59, 4.05, 11.34], [-3.8, 5.37, 13.26], [-5.7, 1.34, 13.26], [-5.7, 2.69, 15.16], [-3.8, 4.03, 15.16], [-7.6, 0.0, 17.06], [-5.7, 1.34, 17.06], [-5.7, 2.69, 18.96], [-7.6, 4.03, 18.96], [-7.62, 0.02, 20.81], [-5.68, 1.33, 20.84], [-5.64, 2.81, 22.61], [-7.63, 3.96, 22.64], [-7.75, 0.23, 24.14], [-5.9, 1.52, 24.53], [-1.9, 3.07, 8.01], [-0.0, 4.12, 7.44], [-3.8, 5.37, 9.38], [-1.9, 1.34, 9.49], [-1.9, 2.7, 11.39], [-3.8, 4.05, 11.34], [0.0, 5.37, 13.26], [-1.9, 1.34, 13.26], [-1.9, 2.69, 15.16], [0.0, 4.03, 15.16], [-3.8, 0.0, 17.06], [-1.9, 1.34, 17.06], [-1.9, 2.69, 18.96], [-3.8, 4.03, 18.96], [-3.75, 0.03, 20.85], [-1.87, 1.38, 20.91], [-1.88, 2.73, 22.83], [-3.77, 4.13, 22.81], [-4.16, 5.3, 24.83], [-2.07, 1.34, 24.76], [-13.29, 3.07, 8.01], [-11.39, 4.12, 7.44], [-15.19, 5.37, 9.38], [-13.29, 1.34, 9.49], [-13.29, 2.7, 11.39], [-15.19, 4.05, 11.34], [-11.39, 5.37, 13.26], [-13.29, 1.34, 13.26], [-13.29, 2.69, 15.16], [-11.39, 4.03, 15.16], [0.0, 0.0, 17.06], [-13.29, 1.34, 17.06], [-13.29, 2.69, 18.96], [0.0, 4.03, 18.96], [-15.17, 5.34, 20.9], [-13.32, 1.36, 20.91], [-13.28, 2.62, 22.91], [-15.15, 4.05, 22.84], [-0.05, 5.29, 24.89], [-13.15, 1.26, 24.89], [-4.77, 1.97, 46.33], [-6.48, 5.14, 45.98], [-7.64, 4.38, 45.25], [-5.18, 0.76, 45.49], [-9.09, 4.94, 45.21], [-7.38, 3.12, 44.36], [-5.69, 1.09, 43.93], [-6.42, 2.36, 43.27], [-5.42, 3.49, 42.7], [-7.38, 1.78, 42.1], [-8.54, 4.85, 41.57], [-4.93, 4.17, 41.32], [-7.46, 0.56, 41.03], [-6.0, 5.28, 40.8], [-4.82, 2.98, 40.24], [-8.0, 1.18, 39.64], [-3.88, 2.37, 39.08], [-7.99, 3.55, 38.51], [-4.82, 1.76, 37.92], [-6.0, 4.83, 37.36], [-7.46, 4.18, 37.13], [-4.93, 0.56, 36.84], [-8.53, 5.28, 36.61], [-7.35, 2.98, 36.04], [-5.47, 1.18, 35.45], [-6.41, 2.37, 34.88], [-5.46, 3.55, 34.32], [-7.35, 1.76, 33.72], [-8.53, 4.83, 33.16], [-4.93, 4.18, 32.93], [-7.46, 0.56, 32.64], [-6.0, 5.28, 32.41], [-4.82, 2.98, 31.85], [-8.0, 1.22, 31.26], [-3.94, 2.28, 30.7], [-8.21, 3.34, 29.67], [-5.02, 1.53, 29.79], [-6.34, 4.97, 28.68], [-7.72, 4.17, 28.35], [-5.1, 0.61, 28.48], [-8.88, 5.22, 27.92], [-7.35, 3.21, 27.06], [-5.26, 1.65, 27.26], [-5.92, 2.81, 26.36], [-5.06, 4.06, 25.96], [-9.83, 1.97, 46.33], [-11.55, 5.14, 45.98], [-12.71, 4.38, 45.25], [-10.25, 0.76, 45.49], [-14.15, 4.94, 45.21], [-12.45, 3.12, 44.36], [-10.75, 1.09, 43.93], [-11.48, 2.36, 43.27], [-10.49, 3.49, 42.7], [-12.44, 1.78, 42.1], [-13.6, 4.85, 41.57], [-9.99, 4.17, 41.32], [-12.53, 0.56, 41.03], [-11.06, 5.28, 40.8], [-9.88, 2.98, 40.24], [-13.06, 1.18, 39.64], [-8.94, 2.37, 39.08], [-13.06, 3.55, 38.51], [-9.89, 1.76, 37.92], [-11.06, 4.83, 37.36], [-12.52, 4.18, 37.13], [-9.99, 0.56, 36.84], [-13.6, 5.28, 36.61], [-12.42, 2.98, 36.04], [-10.53, 1.18, 35.45], [-11.47, 2.37, 34.88], [-10.52, 3.55, 34.32], [-12.42, 1.76, 33.72], [-13.59, 4.83, 33.16], [-9.99, 4.18, 32.93], [-12.53, 0.56, 32.64], [-11.06, 5.28, 32.41], [-9.88, 2.98, 31.85], [-13.07, 1.17, 31.24], [-9.05, 2.29, 30.61], [-13.17, 3.53, 30.12], [-10.07, 1.49, 29.64], [-11.28, 4.65, 28.79], [-12.79, 4.1, 28.67], [-10.3, 0.5, 28.37], [-13.79, 5.29, 28.23], [-13.0, 2.87, 27.65], [-11.0, 1.32, 27.16], [-11.99, 2.41, 26.46], [-11.31, 3.66, 25.81], [-14.89, 1.97, 46.33], [-1.42, 5.14, 45.98], [-2.58, 4.38, 45.25], [-0.12, 0.76, 45.49], [-4.03, 4.94, 45.21], [-2.32, 3.12, 44.36], [-0.63, 1.09, 43.93], [-1.36, 2.36, 43.27], [-0.36, 3.49, 42.7], [-2.31, 1.78, 42.1], [-3.47, 4.85, 41.57], [-15.05, 4.17, 41.32], [-2.4, 0.56, 41.03], [-0.94, 5.28, 40.8], [-14.95, 2.98, 40.24], [-2.94, 1.18, 39.64], [-14.01, 2.37, 39.08], [-2.93, 3.55, 38.51], [-14.95, 1.76, 37.92], [-0.94, 4.83, 37.36], [-2.4, 4.18, 37.13], [-15.06, 0.56, 36.84], [-3.47, 5.28, 36.61], [-2.29, 2.98, 36.04], [-0.4, 1.18, 35.45], [-1.35, 2.37, 34.88], [-0.4, 3.55, 34.32], [-2.29, 1.76, 33.72], [-3.47, 4.83, 33.16], [-15.05, 4.18, 32.93], [-2.4, 0.56, 32.64], [-0.94, 5.28, 32.41], [-14.95, 2.98, 31.85], [-2.9, 1.18, 31.25], [-14.06, 2.32, 30.7], [-3.07, 3.41, 29.96], [-15.1, 1.69, 29.65], [-1.15, 4.86, 28.88], [-2.58, 4.15, 28.62], [-0.04, 0.59, 28.48], [-3.69, 5.24, 28.21], [-2.45, 3.04, 27.44], [-0.45, 1.34, 27.11], [-1.27, 2.56, 26.43], [-0.4, 3.76, 25.93]], "largest_force_eV_per_A": 0.04}, "notes_on_the_results": {"warnings": ["Alone, the slab of SiO₂ has states deep in its gap, as a face that isn't fully reconstructed does. Its bare levels, the dipole and the work may therefore be far from a real surface's, and so may the line-up where the crystals hardly bond.", "The comparison with measurements ranked the pairs of endings by their works of separation less the learned potential's costs of cutting their faces, and wasn't repeated with this ranking."], "why_null": "Values of work_of_separation_J_per_m2, other_endings, bare_ionisation_energy_eV, bare_electron_affinity_eV and interface_dipole_eV that aren't known to be sound are left out."}, "run_times": ["structure search with the learned potential PET-MAD and D3 (215 atoms): 787 s on 16 vCPUs (AMD EPYC).", "r²SCAN+rVV10 potentials and edges of a bulk crystal in our DFT code, 2 runs (2 to 9 atoms): 4 to 8 s each on 16 vCPUs (AMD EPYC).", "HSE06 band edges of a bulk crystal in our DFT code, 2 runs (2 to 9 atoms): 9 to 16 s each on 16 vCPUs (AMD EPYC, Intel Xeon).", "r²SCAN+rVV10 relaxation of a slab in our DFT code, 5 runs (80 to 215 atoms): 87 to 1,061 s each on 16 vCPUs (AMD EPYC, Intel Xeon).", "r²SCAN+rVV10 single point of a slab in our DFT code, 5 runs (80 to 215 atoms): 41 to 289 s each on 16 vCPUs (AMD EPYC).", "r²SCAN+rVV10 single points of two or three slabs that differ in their far faces, for the ranking, in our DFT code (45 to 54 atoms): 104 s on 16 vCPUs (Intel Xeon).", "HSE06 band edges of ZnS, at listed points and over the zone, in our DFT code (2 atoms): 8 s on 16 vCPUs (AMD EPYC).", "HSE06 band edges of SiO₂, at listed points and over the zone, in our DFT code (9 atoms): 8 s on 16 vCPUs (AMD EPYC)."]}